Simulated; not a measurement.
{"formula": "SiAsTe3", "space_group": "R-3", "property": "Seebeck coefficient against doping and temperature", "of": {"carriers": "electrons"}, "method": {"name": "Boltzmann equation at a constant relaxation time, on HSE06's bands with spin–orbit coupling, as our own script fitted them to its levels and r²SCAN's", "program": "The DFT code and BoltzTraP2 26.3.1", "known_error": "In our tests on 16 doped crystals with gaps under 1 eV in r²SCAN, it missed 66 measured coefficients by 20 μV/K in the median, and nine in ten by under 70."}, "notes": ["BoltzTraP2 interpolated the bands from 354 k-points that symmetry leaves distinct, and misses further points near the edges by about 2 meV.", "Each mass is that of one parabolic band with as many electrons and the same conductivity or Seebeck coefficient. Those are of the electrons alone, and count the undoped crystal's own among them.", "The values without an axis are for grains of all orientations side by side.", "While one sign of carrier conducts, the coefficient depends on how the relaxation time changes with energy, and not on its length. The second set of values has scattering in proportion to the density of states, which in doped crystals missed measurements by more, nearly always falling short, and sometimes had the wrong sign.", "Doping only moves the Fermi level in the static crystal's bands, which is crude at 10²¹ per cm³. Phonon drag and polarons are left out, and whether the crystal can be so doped or so heated isn't calculated.", "The remaining notes are on the crystal's structure and ground state.", "Without spin–orbit coupling, a narrow gap in r²SCAN+rVV10 of a compound of Sb, Te, Hg or Tl can be too wide as well as too narrow.", "With spin–orbit coupling a gap in r²SCAN+rVV10 is usually too narrow, so it needn't be nearer the real one than the gap without."], "caution": "Some of these results are doubtful; see the notes after them.", "values": {"net_doping_per_cm3": [1e+18, 1e+19, 1e+20, 1e+21], "seebeck_coefficient_microvolt_per_K": {"300 K": [-285, -158, -98, -36], "600 K": [-491, -311, -175, -67], "900 K": [-522, -409, -236, -94]}, "seebeck_coefficient_with_scattering_by_density_of_states_microvolt_per_K": {"300 K": [-197, -38, -1, 4], "600 K": [-326, -142, -15, 23], "900 K": [-412, -237, -71, 20]}, "seebeck_coefficient_by_axis_microvolt_per_K": {"a": {"300 K": [-283, -153, -94, -30], "600 K": [-482, -302, -168, -59], "900 K": [-524, -399, -227, -85]}, "c": {"300 K": [-307, -204, -118, -56], "600 K": [-550, -367, -211, -94], "900 K": [-516, -457, -276, -122]}}, "conductivity_over_relaxation_time_1e18_per_ohm_m_s": {"300 K": [0.2, 1.7, 12, 53], "600 K": [0.13, 1.2, 9.5, 47], "900 K": [0.095, 0.8, 7.0, 40]}, "conductivity_over_relaxation_time_by_axis_1e18_per_ohm_m_s": {"a": {"300 K": [0.27, 2.3, 15, 61], "600 K": [0.17, 1.6, 12, 54], "900 K": [0.12, 1.0, 8.5, 46]}, "c": {"300 K": [0.054, 0.52, 5.9, 36], "600 K": [0.051, 0.51, 4.9, 34], "900 K": [0.05, 0.41, 3.9, 29]}}, "undoped_seebeck_coefficient_microvolt_per_K": {"600 K": -378, "900 K": -166}, "undoped_seebeck_coefficient_with_scattering_by_density_of_states_microvolt_per_K": {"600 K": -696, "900 K": -419}, "undoped_seebeck_coefficient_by_axis_microvolt_per_K": {"a": {"600 K": -458, "900 K": -214}, "c": {"600 K": -17, "900 K": 7}}, "undoped_conductivity_over_relaxation_time_1e18_per_ohm_m_s": {"600 K": 0.0013, "900 K": 0.043}, "undoped_conductivity_over_relaxation_time_by_axis_1e18_per_ohm_m_s": {"a": {"600 K": 0.0016, "900 K": 0.051}, "c": {"600 K": 0.00073, "900 K": 0.028}}, "undoped_carriers_of_each_sign_per_cm3": {"600 K": 7400000000000000.0, "900 K": 3.3e+17}, "fermi_level_above_the_conduction_band_bottom_eV": {"300 K": [-0.01, 0.08, 0.19, 0.36], "600 K": [-0.12, 0.0, 0.15, 0.35], "900 K": [-0.28, -0.11, 0.08, 0.31]}, "conductivity_mass_in_electron_masses": {"300 K": [0.14, 0.16, 0.23, 0.53], "600 K": [0.22, 0.23, 0.3, 0.59], "900 K": [0.34, 0.35, 0.4, 0.7]}, "seebeck_mass_in_electron_masses": {"300 K": [0.2, 0.31, 0.75, 1.2], "600 K": [0.49, 0.56, 0.83, 1.1], "900 K": [0.79, 0.81, 0.93, 1.1]}, "highest_power_factor_over_relaxation_time_1e10_W_per_m_K2_s": {"300 K": 12, "600 K": 32, "900 K": 47}, "doping_at_that_power_factor_per_cm3": {"300 K": 1e+20, "600 K": 2e+20, "900 K": 3e+20}, "seebeck_coefficient_at_that_power_factor_microvolt_per_K": {"300 K": -91, "600 K": -132, "900 K": -159}, "with_a_coefficient_of_at_least_100_microvolt_per_K": {"highest_power_factor_over_relaxation_time_1e10_W_per_m_K2_s": {"300 K": 12}, "doping_at_that_power_factor_per_cm3": {"300 K": 9e+19}, "seebeck_coefficient_at_that_power_factor_microvolt_per_K": {"300 K": -100}}, "gap_of_these_bands_eV": 0.89}, "structure": {"cell": {"a": 6.964, "c": 21.235}, "sites": [["Si", "6c", 0, 0, 0.0537], ["As", "6c", 0, 0, 0.3317], ["Te", "18f", 0.0026, 0.3488, 0.9127]], "relaxed_in": "r²SCAN+rVV10", "starting_structure": "a guess, made by putting other elements into another crystal's structure, and relaxing or resizing it with learned potentials"}, "ground_state": {"method": "r²SCAN+rVV10", "program": "dft", "energy_above_hull_meV_per_atom": 2, "magnetic_order": "none"}, "notes_on_the_results": {"notes": ["The bands are r²SCAN's, corrected by a fit to HSE06's own levels at 34 k-points. Near the edges the fit misses a point that is left out of it by about 3 meV, on average.", "The bands have a gap of 0.89 eV, against a gap of 0.68 eV in r²SCAN with spin–orbit coupling. HSE06 was made self-consistent on a thin k-mesh, which can widen a narrow gap by about 0.05 eV.", "Within 0.3 eV of their bottom, the conduction bands have minima at the zone-boundary point k = (0, 0, 1.5) (one valley) and at a point near k = (0.35, −0.17, 0.35) (6 valleys, 0.13 eV higher). Here k is in the reciprocal axes of the conventional cell. Valleys with a barrier of under 15 meV between them count as one.", "The undoped crystal's own electrons and holes change the coefficient by 10 μV/K or more up to 10¹⁸ per cm³ at 900 K, and the second set's often at heavier doping and lower temperature too. Those values hang on the gap, and on giving electrons and holes the same relaxation time.", "The undoped values hang on the gap, and the coefficient above all on the assumption that electrons and holes have the same relaxation time. At 600 K they hold only for a perfect crystal, since a real one's defects can outnumber so few carriers. At 300 K the gap is too wide for the sums to give them.", "The highest power factor is sought among the dopings of 10¹⁷ to 10²¹ per cm³ that give the coefficient the carriers' own sign, and leave the Fermi level within 0.5 eV of the gap. At 300 K its coefficient is under 100 μV/K in size, so the carriers' own conduction of heat would leave a poor thermoelectric."]}, "run_times": {"this_property": ["r²SCAN single point, 2 runs (10 atoms): 8 s (50 k-points) and 16 s (162 k-points) on 4 vCPUs (AMD EPYC).", "r²SCAN single point with band energies, 2 runs (10 atoms, 98 k-points): 9 s (bands at 89 k-points) and 10 s (bands at 67 k-points) on 16 vCPUs (AMD EPYC).", "r²SCAN single point with band energies, 2 runs (10 atoms, 98 k-points): 13 s (bands at 19 k-points) and 18 s (bands at 45 k-points) on 4 vCPUs (AMD EPYC).", "r²SCAN+SOC single point with band energies, 9 runs (10 atoms, 81 k-points): from 11 s (bands at 9 k-points) to 39 s (bands at 89 k-points) on 16 vCPUs (AMD EPYC), summing to 3.4 min.", "Gaussian-process model of a hybrid's correction to the bands, 3 runs: 1 s each on 4 vCPUs (AMD EPYC), summing to 3 s.", "HSE06+SOC single point with band energies, 2 runs (10 atoms, 16 k-points, light settings): 2.2 min (bands at 12 k-points) and 3.5 min (bands at 18 k-points) on 16 vCPUs (AMD EPYC).", "BoltzTraP2, band interpolation and Boltzmann transport (10 atoms, 7 bands, 354 irreducible k-points): 22 s on 4 vCPUs (AMD EPYC).", "BoltzTraP2, band interpolation and search for valleys (10 atoms, 7 bands, 354 irreducible k-points): 13 s on 4 vCPUs (AMD EPYC).", "Together these used 2.6 vCPU-hours."]}}